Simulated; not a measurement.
{"formula": "Zr4TaGa3", "space_group": "I4/mcm", "property": "Bader charges", "method": {"name": "r²SCAN, with Bader's analysis of the density", "program": "our DFT code", "known_error": "In our tests on over 100 crystals, our DFT code's and VASP's mean charges of an element differed by 0.01 e in the median, and by about 0.3 e at most, in perchlorates, where our DFT code's match a calculation with all the electrons."}, "notes": ["A Bader charge is not an oxidation state: in a salt it's usually smaller, and in an alloy it also counts how the atoms share the space.", "Our own script averages the atoms' charges, and gives any maximum of the density on a bond between two like atoms of a non-metal or metalloid to those atoms.", "Electrons between the atoms, as in an electride, count as an atom's unless the density has a maximum there.", "The values leave out spin–orbit coupling."], "caution": "The crystal's structure or ground state is in some doubt; see the notes after the results.", "structure": {"cell": {"a": 10.733, "c": 5.362}, "sites": [["Zr", "16k", 0.0812, 0.2218, 0], ["Ta", "4b", 0, 0.5, 0.25], ["Ga", "4a", 0, 0, 0.25], ["Ga", "8h", 0.1576, 0.6576, 0]], "relaxed_in": "r²SCAN", "starting_structure": "a guess, made by putting other elements into another crystal's structure, and relaxing or resizing it with learned potentials"}, "values": {"mean_charges_e": {"Zr": 1.12, "Ta": 0.14, "Ga": -1.54}, "mean_basin_volumes_Å3": {"Zr": 16.8, "Ta": 19.7, "Ga": 22.5}}, "ground_state": {"method": "r²SCAN", "program": "our DFT code", "energy_above_hull_meV_per_atom": 8, "magnetic_order": "antiferromagnetic", "kind_of_order_is_decided_in_this_method": false}, "notes_on_the_results": {"notes": ["The remaining notes are on the crystal's structure and ground state.", "The magnetic order is undecided, since the lowest states are too close to rank with confidence. DFT often gives a metal weak moments that the real one lacks, so this one's may not be real."]}, "run_times": {"this_property": ["Our DFT code, r²SCAN single point with Bader charges (32 atoms, 160 k-points, spin-polarised): 97 s on 16 vCPUs (AMD EPYC)."]}}